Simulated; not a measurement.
{"reaction": "ScBr3 + BCl3 → ScBr2Cl + BBrCl2", "what": "Exchange of ligands in the gas: Br on Sc changes places with Cl on the B of BCl3.", "about": "One reaction of two uncharged molecules in the gas. The first is a precursor for atomic layer or chemical vapour deposition, a fragment of one or the product of its earlier exchanges, and the other a co-reactant, etchant, by-product or radical that it may meet. Such reactions run where doses overlap, and are only analogues of those on a surface. The reaction was listed by rule, so the same pair may react faster in another way, and its molecules may never have been made. Each is taken as a monomer, though some, such as BH3 and many of Al's, dimerise. Formulas show which atoms are joined, and no multiple bonds.", "method": {"program": "PySCF 2.15.1, in Gaussian basis sets with density fitting. Elements beyond Kr have scalar-relativistic core potentials, and lighter ones no relativity.", "search": "The learned potential OrbMol-v2 searched each molecule's shapes, conformers and spins. It sought the path from random guesses with the bonds half made, and by drawing the free molecules together, and followed each saddle down on both sides. Isomers of one complex are taken to interconvert freely.", "structures": "The lowest few forms of each molecule and the lowest path's saddles were relaxed in ωB97X-D3(BJ), in def2-TZVP with def2-SVP on C and H. So were that path's intermediates, and the reactants' complex and the deepest one where the potential binds them by over 34 kJ/mol, in one whole spin. That functional also gave the harmonic vibrations (by finite differences), the dipoles, the Mayer bond orders and the Hirshfeld charges, whose free atoms are spherical, spin-restricted Hartree–Fock ones.", "energies": "Single points on those structures in def2-TZVPD, with no counterpoise correction. ωB97M-V is the main method, and each molecule has the spin that is lowest in it. Open shells are unrestricted, and so is a singlet saddle, pair's complex or molecule with a partly filled d shell, where ωB97X-D3(BJ) finds that lower. Those states were tested for stability only in that functional, from which the others start. The d⁰ molecules of Cr, Ru and Os were tested too, unless a doubt says otherwise, but are taken as open shells only where all four functionals prefer that by 8 kJ/mol or more, since exact exchange favours it. Other singlet molecules are restricted and untested. r²SCAN has no exact exchange, and usually puts barriers too low. Spin–orbit coupling is left out, but for the levels of free O, OH and halogen atoms, which are from separate first-order PBE0 runs in our DFT code.", "CCSD(T)": "On restricted Hartree–Fock orbitals with a frozen core, in def2-TZVPP, plus MP2's change on going to def2-QZVPP. It isn't extrapolated to a complete basis. Transition metals' outer s and p shells, and the d shells of Ga to Br and In to I, are correlated in these valence bases with no counterpoise correction, which overbinds their saddles and complexes (by up to 26 kJ/mol, or 39%, in a few tests in MP2).", "thermal_terms": "Ideal gases at 1 bar, of rigid rotors with unscaled harmonic vibrations, each in one conformer. The entropy of modes under about 100 cm⁻¹ is damped by Grimme's formula. All the methods share these terms.", "rates": "Transition-state theory from the free reactants over each saddle, with Eckart's tunnelling. That is in series with their meeting, as hard spheres 5 Å across, and with the products' parting, by detailed balance with such a meeting (or for a single product, with its falling apart at kT/h). They're forward rates, in the limit of high pressure, with any complex in a steady state. An error of 10 kJ/mol changes one eightfold at 300 °C. The shared entropies' error can be tenfold too, and isn't in the spread."}, "known_errors": ["Against measurements on small molecules, ωB97M-V missed three of our five marks. Its reaction enthalpies are off by 7 kJ/mol on average (8%) in 27 cases with no transition metal, which passed, and by 20 (24%) in 14 with one, which missed. Its 16 rates of abstraction are off threefold on average, which passed. Its 12 other rates are off twentyfold, and their changes between like cases by 106%, which missed. The worst are its only two of transition metals: Ti(NMe2)4 with NH3 is ten million times too slow, for no known reason, and Fe(CO)4 with H2, which changes spin, 20,000 times too fast. Its 20 activation energies are off by 7 kJ/mol (42%), which missed. In that order CCSD(T), which lacks that Ti case, is off by 6%, 16%, elevenfold, eightfold and 21%. Four more cases have no calculated rate. Nearly all the rates are of silanes and germanes, and none is of Mo, W, Ru, Rh or Ir, nor of an exchange between centres, a silylation, an addition to an oxo or a transfer of O.", "In 47 random cases with a rate, most of them small, a separate search from other random starts gave one over ten times higher in 1 (2%), by 300,000 times, and over ten times lower in 2.", "DFT refines only the potential's lowest saddle for a stage, unless that fails. "], "molecules": {"ScBr3": {"spin": "singlet", "reacting_bonds": ["Sc–Br 2.41 Å, order 1.12"], "charges_e": ["Sc +0.59"], "dipole_D": 0.01, "symmetry_number": 6}, "BCl3": {"spin": "singlet", "reacting_bonds": ["B–Cl 1.74 Å, order 1.33"], "charges_e": ["B +0.16"], "dipole_D": 0.0, "symmetry_number": 6}, "ScBr2Cl": {"spin": "singlet", "reacting_bonds": ["Sc–Cl 2.26 Å, order 1.11"], "charges_e": ["Sc +0.63"], "dipole_D": 0.03, "symmetry_number": 2}, "BBrCl2": {"spin": "singlet", "reacting_bonds": ["B–Br 1.90 Å, order 1.34"], "charges_e": ["B +0.14"], "dipole_D": 0.05, "symmetry_number": 2}}, "reaction_enthalpy_at_298_K_kJ_mol": {"ωB97M-V": 12.2, "PW6B95-D3(BJ)": 12.8, "PBE0-D3(BJ)": 12.4, "r²SCAN-D4": 12.3, "CCSD(T)": 11.6, "range": "1.2 kJ/mol, 10% of their mean size", "signs": "agree"}, "of_which_zero_point_kJ_mol": -0.6, "reaction_entropy_at_298_K_J_mol_K": 20.7, "ωB97M-V_reaction_free_energy_at_1_bar_kJ_mol": {"100 °C": 4.4, "200 °C": 2.2, "300 °C": -0.1, "400 °C": -2.4}, "paths": [{"whole_spin": "singlet", "tries": 64, "path": "The lowest found. A lower one may exist.", "stages": [{"no_barrier": "On the potential the free reactants can fall together into an intermediate with both the old and the new bonds with no barrier. ωB97X-D3(BJ) single points at 18 places on that approach, from +0 to -86 kJ/mol over those molecules in their lowest spins, show none over 4 kJ/mol, though one between two of them wouldn't show, and that functional and basis tend to bind more than ωB97M-V does."}, {"no_barrier": "On the potential the free products can fall together into an intermediate with both the old and the new bonds with no barrier. ωB97X-D3(BJ) single points at 17 places on that approach, from +0 to -94 kJ/mol over those molecules in their lowest spins, show none over 4 kJ/mol, though one between two of them wouldn't show, and that functional and basis tend to bind more than ωB97M-V does."}], "lowest_complexes_found": [{"what": "an intermediate with both the old and the new bonds", "enthalpy_over_the_free_reactants_at_298_K_kJ_mol": {"ωB97M-V": -51.0, "PW6B95-D3(BJ)": -55.2, "PBE0-D3(BJ)": -55.9, "r²SCAN-D4": -47.8, "range": "8.1 kJ/mol, 15% of their mean size", "signs": "agree"}, "entropy_at_298_K_J_mol_K": -156.9, "parting": ["Sc–Br 2.62 Å, order 0.57", "B–Cl 1.87 Å, order 0.97"], "forming": ["Sc–Cl 2.63 Å, order 0.42", "B–Br 2.12 Å, order 0.85"], "other_bonds_between_the_two": ["Sc–Cl 2.66 Å, order 0.39"], "charge_on_the_first_reactants_atoms_e": 0.01}, {"what": "the reactants' complex", "enthalpy_over_the_free_reactants_at_298_K_kJ_mol": {"ωB97M-V": -53.9, "PW6B95-D3(BJ)": -53.9, "PBE0-D3(BJ)": -54.1, "r²SCAN-D4": -52.9, "range": "1.2 kJ/mol, 2% of their mean size", "signs": "agree"}, "entropy_at_298_K_J_mol_K": -147.2, "parting": ["Sc–Br 2.44 Å, order 1.01", "B–Cl 1.81 Å, order 1.04"], "forming": ["Sc–Cl 2.61 Å, order 0.40", "B–Br 3.25 Å, order 0.06"], "charge_on_the_first_reactants_atoms_e": -0.26}]}], "rates": {"no_saddle": "The methods enter only by the reaction's free energy, so their agreement says nothing of the rate's error.", "°C": [100, 200, 300, 400], "log10_rate_constant_cm3_per_molecule_and_s": {"ωB97M-V": [-10.3, -10.0, -9.8, -9.7], "PW6B95-D3(BJ)": [-10.4, -10.1, -9.9, -9.7], "PBE0-D3(BJ)": [-10.4, -10.0, -9.8, -9.7], "r²SCAN-D4": [-10.4, -10.0, -9.8, -9.7], "CCSD(T)": [-10.3, -10.0, -9.8, -9.7], "range": [0.1, 0.1, 0.1, 0.0]}, "ωB97M-V_log10_chance_per_collision": [-0.7, -0.5, -0.3, -0.2], "ωB97M-V_limited_at_300_°C_by": "the products' parting, so this is only a ceiling, and the need to line up can make the real rate far lower"}, "run_times": ["search over shapes, conformers and spins, with the learned potential OrbMol-v2, 4 runs (4 atoms): 11 to 17 s each on 4 vCPUs (AMD EPYC, Intel Xeon).", "ωB97X-D3(BJ) relaxations and vibrations, and single points in four functionals, in PySCF, 3 runs (4 atoms): 57 to 147 s each on 8 vCPUs (AMD EPYC).", "ωB97X-D3(BJ) relaxations and vibrations, and single points in four functionals, in PySCF (4 atoms): 66 s on 4 vCPUs (AMD EPYC).", "search for a reaction's path, with the learned potential OrbMol-v2 (8 atoms): 126 s on 16 vCPUs (AMD EPYC).", "ωB97X-D3(BJ) single points along a path, in PySCF, 2 runs (8 atoms): 386 to 447 s each on 16 vCPUs (AMD EPYC).", "ωB97X-D3(BJ) relaxation of a complex, its vibrations, and single points in four functionals, in PySCF, 2 runs (8 atoms): 946 to 958 s each on 16 vCPUs (AMD EPYC).", "CCSD(T) in a triple-zeta basis, and MP2 in that and a quadruple-zeta one, in PySCF, 3 runs (4 atoms): 47 to 364 s each on 8 vCPUs (AMD EPYC).", "CCSD(T) in a triple-zeta basis, and MP2 in that and a quadruple-zeta one, in PySCF (4 atoms): 63 s on 4 vCPUs (AMD EPYC)."]}